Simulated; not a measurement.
{"subject": "a clean grain boundary", "material": "IrAl (CsCl type)", "boundary": "Σ9 (111)/(-1-15)[1-10] asymmetric tilt boundary", "method": "Plane-wave PAW DFT in our DFT code, at 0 K, without vibrations or spin–orbit coupling. The cell is a periodic bicrystal of 98 atoms, with two equivalent boundaries about 15 Å apart. r²SCAN relaxed its atoms (to 0.01 eV/Å, from a shaken start in place of the program's test for saddles) and its third vector, with the other two held at r²SCAN's bulk lattice. The boundary's energy is the bicrystal's excess over the perfect crystal, on the same k-points in the plane. The work of separation is the energy to part one boundary into two faces in the same repeat, so it has no plastic work and no larger reconstruction. The faces are as the cut leaves them, and may keep part of the boundary. r²SCAN relaxed the faces on a coarser mesh, and their energy is on the bicrystal's. The values in PBEsol and RPBE are single points on r²SCAN's structures, scaled evenly to each method's own bulk volume. The bicrystal's mesh has 72 k-points, a Gaussian smearing of 0.15 eV is extrapolated to none, and the smooth cutoff's middle is 570 eV in r²SCAN, 450 eV in PBEsol and 450 eV in RPBE. The search for lower electronic states was on for these energies.", "search": "Potentials only proposed the structures. 802 trials, many with annealing, varied the grains' slide and the boundary's number of atoms, in repeats of up to 2 coincidence cells, at the crystal's own composition. Most ran on the learned potential NEP89, and the learned potential PET-MAD ranked the best. The first two searches, which were independent, ended on the same energy. r²SCAN relaxed 5 candidates, and this is the lowest that ended soundly, or the simplest within 0.003 J/m² plus 0.7% of it. The cut is the weakest that the potential found among 68 flat and wavy ones, with the two weakest compared in r²SCAN.", "lab_check": "Our energies of conducting compounds' boundaries have no lab check, as we found no usable measurement.", "our_tests": "These are of samples from all our crystals. Of 62 boundaries searched again, about three times as long and from other seeds, 4 fell by 3 to 5% in energy and no other by over 1%. In 30, grains 1.7 times as thick changed the energy by 1.3% on average (at most 6.5%), and the excess volume by 0.03 Å (10% of its mean). Relaxing 13 again, with no symmetry and the program's own tolerances and test for saddles, left 12 within 0.5%, while one grain of the other transformed. On six, VASP's r²SCAN was within 3% of our DFT code's in the work of separation, and in the energy within 4%, or 0.003 J/m² for a twin of 0.02.", "doubts": ["Its work of separation is an upper bound, as a larger repeat or a further search may find a weaker cut."], "geometry": {"disorientation_deg": 38.9, "lower_grain's_directions": {"x": "[1-10]", "y": "[11-2]"}, "r²SCAN_lattice_constants_A": [2.994, 2.994, 2.994], "in_series": ["the misorientation of the (114) twin, on other planes through [1-10], at 35.3° (the plane's inclination to (114))"]}, "boundary_energy_J_m2": {"r²SCAN": 1.6, "PBEsol": 1.535, "RPBE": 1.33}, "work_of_separation_J_m2": {"r²SCAN": 3.44, "PBEsol": 3.67, "RPBE": 2.86}, "agreement": "The methods agree on the sign of the boundary's energy, and span 17% of r²SCAN's value. The methods agree on the sign of the work of separation, and span 24% of r²SCAN's value.", "r²SCAN_form": {"about": "A bond joins unlike atoms within 3.24 Å, so any between like atoms go uncounted. An atom is disturbed if its nearest shells, of twelve or more atoms, lie, as a root mean square, over a tenth of the shortest bond from their places in either grain. A hole's radius is the distance from its middle to the nearest nucleus. Counts are for one boundary.", "excess_volume_A3_per_A2": 0.51, "repeat_in_coincidence_cells": 1, "repeat's_area_A2": 46.6, "the_boundary's_plane_is": "no mirror or glide plane", "disturbed_atoms_per_nm2": 38.7, "net_bonds_missing_per_nm2": 12.9, "bonds_cut_in_separation_per_nm2": 27.9, "shortest_distances_A": {"bicrystal": {"Al–Al": 2.66, "Al–Ir": 2.37, "Ir–Ir": 2.73}, "bulk": {"Al–Al": 2.99, "Al–Ir": 2.59, "Ir–Ir": 2.99}}, "roomiest_hole's_radius_A": {"bicrystal": 2.12, "bulk": 1.67}}, "r²SCAN_sites": {"about": "The 12 most disturbed of the boundary's unlike sites, and then the bulk's.", "columns": ["element", "height_over_the_boundary_A", "in_each_repeat", "bonds", "shortest_bond_A", "mean_bond_A", "voronoi_volume_A3", "bader_charge_e"], "rows": [["Al", 1.62, 1, 6, 2.37, 2.54, 13.8, 2.22], ["Al", -0.98, 1, 8, 2.59, 2.75, 16.4, 2.1], ["Ir", 0.6, 1, 7, 2.51, 2.66, 14.6, -2.15], ["Al", -0.77, 1, 9, 2.67, 2.86, 17.7, 2.01], ["Ir", -0.75, 1, 7, 2.37, 2.56, 13.4, -2.95], ["Al", 0.44, 1, 7, 2.45, 2.55, 13.9, 2.22], ["Ir", -0.66, 1, 7, 2.43, 2.53, 13.4, -2.95], ["Al", 0.35, 1, 7, 2.51, 2.82, 16.6, 2.11], ["Ir", -2.21, 1, 7, 2.54, 2.59, 13.9, -2.55], ["Ir", 2.4, 1, 8, 2.53, 2.73, 15.3, -1.9], ["Al", 1.94, 1, 7, 2.56, 2.62, 14.5, 2.21], ["Ir", -2.13, 1, 8, 2.5, 2.68, 14.7, -2.12], ["Ir", "bulk", null, 8, 2.59, 2.59, 13.4, -2.33], ["Al", "bulk", null, 8, 2.59, 2.59, 13.4, 2.33]]}, "r²SCAN_other_forms": [{"repeat_in_coincidence_cells": 2, "boundary_energy_J_m2": 1.702, "excess_volume_A3_per_A2": 0.52}, {"repeat_in_coincidence_cells": 1, "boundary_energy_J_m2": 1.72, "excess_volume_A3_per_A2": 0.58}], "r²SCAN_structure": {"about": "The relaxed bicrystal, in Cartesian Å. One boundary lies at z = 14.62, and the other at about 0.", "cell": [[4.234, 0.0, 0.0], [2.117, 10.999, 0.0], [-2.117, -4.796, 29.242]], "atoms": ["Ir 2.12 9.67 0.54", "Ir 4.23 6.06 0.63", "Al 4.23 1.39 0.65", "Al 2.12 4.58 0.85", "Al 4.23 8.46 1.25", "Ir 2.12 0.06 2.00", "Ir 4.23 3.67 2.08", "Ir 2.12 7.31 2.21", "Al 2.12 2.44 2.77", "Al 2.12 9.81 2.97", "Al 4.23 6.09 3.06", "Ir 4.23 1.23 3.75", "Ir 2.12 4.87 3.85", "Ir 4.23 8.57 3.87", "Al 2.12 0.03 4.60", "Al 4.23 3.64 4.62", "Al 2.12 7.33 4.69", "Ir 2.12 2.43 5.50", "Ir 2.12 9.79 5.55", "Ir 4.23 6.11 5.59", "Al 0.00 1.21 6.33", "Al 2.12 4.87 6.36", "Al 4.23 8.57 6.42", "Ir 4.23 3.66 7.23", "Ir 2.12 0.00 7.25", "Ir 2.12 7.34 7.27", "Al 2.12 2.42 8.08", "Al 4.23 6.12 8.14", "Al 0.00 -1.21 8.16", "Ir 2.12 4.89 8.91", "Ir 0.00 1.21 8.95", "Ir 4.23 8.57 9.00", "Al 4.23 3.67 9.80", "Al 2.12 7.36 9.87", "Al 2.12 -0.03 9.90", "Ir 2.12 2.43 10.62", "Ir 4.23 6.13 10.65", "Ir 0.00 -1.23 10.75", "Al 2.12 4.91 11.44", "Al 0.00 1.19 11.53", "Al 4.23 8.55 11.73", "Ir 4.23 3.69 12.29", "Ir 2.12 7.33 12.41", "Ir 2.12 -0.06 12.49", "Al 2.12 2.54 13.24", "Al 4.23 6.42 13.65", "Al 0.00 -1.39 13.85", "Ir 2.12 4.94 13.87", "Ir 0.00 1.33 13.96", "Al 4.23 3.63 14.98", "Al 2.12 0.60 15.06", "Ir 2.12 7.32 15.22", "Ir 2.12 -1.74 15.80", "Al 2.12 4.81 16.24", "Ir 0.00 0.26 16.48", "Al 4.23 6.80 16.56", "Ir 2.12 2.31 17.02", "Al 0.00 -2.12 17.19", "Ir 4.23 4.36 17.54", "Al 2.12 -0.15 17.81", "Ir 2.12 6.43 18.13", "Al 0.00 1.91 18.35", "Ir 2.12 -2.58 18.69", "Al 2.12 3.93 18.98", "Ir 0.00 -0.55 19.31", "Al 4.23 5.96 19.53", "Ir 2.12 1.47 19.89", "Al 0.00 -2.98 20.13", "Ir 0.00 3.52 20.44", "Al 2.12 -0.97 20.71", "Ir 2.12 5.56 20.99", "Al 0.00 1.07 21.30", "Ir 2.12 -3.41 21.57", "Al 2.12 3.10 21.87", "Ir 0.00 -1.38 22.17", "Al 4.23 5.13 22.45", "Ir 2.12 0.64 22.75", "Al 2.12 7.17 23.03", "Ir 0.00 2.69 23.31", "Al 2.12 -1.82 23.61", "Ir 2.12 4.73 23.85", "Al 0.00 0.24 24.21", "Ir 4.23 6.76 24.43", "Al 2.12 2.28 24.76", "Ir 0.00 -2.21 25.05", "Al 0.00 4.29 25.40", "Ir 2.12 -0.22 25.61", "Al 2.12 6.35 25.93", "Ir 0.00 1.84 26.21", "Al 2.12 -2.67 26.55", "Ir 2.12 3.89 26.72", "Al 0.00 -0.59 27.18", "Ir 4.23 5.94 27.26", "Al 2.12 1.39 27.50", "Ir 0.00 -3.06 27.95", "Ir 2.12 -1.12 28.52", "Al 2.12 5.60 28.68", "Al 0.00 2.57 28.77"]}, "run_times": ["search for the boundary's low forms, on the learned potential NEP89 (in LAMMPS) and the learned potential PET-MAD, 2 runs: 935 to 1,032 s each on 16 vCPUs (AMD EPYC).", "r²SCAN relaxation of the bulk, in our DFT code (2 atoms): 16 s on 16 vCPUs (AMD EPYC).", "r²SCAN relaxation of one form of the boundary, with single points of it and of the perfect crystal, in our DFT code, 3 runs (98 to 102 atoms): 329 to 633 s each on 16 vCPUs (AMD EPYC).", "r²SCAN relaxation of one form of the boundary, with single points of it and of the perfect crystal, in our DFT code, 2 runs (176 to 192 atoms): 495 to 642 s each on 32 vCPUs (AMD EPYC).", "r²SCAN single points of the bicrystal and the perfect crystal, in our DFT code, in which at least one calculation stopped for want of memory: 1,149 s on 16 vCPUs (AMD EPYC).", "r²SCAN single points of the bicrystal and the perfect crystal, in our DFT code, 3 runs (98 to 176 atoms): 1,909 to 2,964 s each on 32 vCPUs (AMD EPYC).", "search for the weakest cut, on the learned potential PET-MAD (98 atoms): 61 s on 16 vCPUs (AMD EPYC).", "r²SCAN relaxation and single point of the cleaved cell, in our DFT code, 2 runs (98 atoms): 1,055 to 1,274 s each on 32 vCPUs (AMD EPYC).", "PBEsol relaxation of the bulk, in our DFT code (2 atoms): 14 s on 16 vCPUs (AMD EPYC).", "PBEsol single points of the bicrystal and the perfect crystal, in our DFT code (98 atoms): 1,474 s on 16 vCPUs (AMD EPYC).", "PBEsol single point of the cleaved cell, in our DFT code (98 atoms): 310 s on 32 vCPUs (AMD EPYC).", "RPBE relaxation of the bulk, in our DFT code (2 atoms): 12 s on 16 vCPUs (AMD EPYC).", "RPBE single points of the bicrystal and the perfect crystal, in our DFT code (98 atoms): 1,720 s on 16 vCPUs (AMD EPYC).", "RPBE single point of the cleaved cell, in our DFT code (98 atoms): 317 s on 32 vCPUs (AMD EPYC)."]}